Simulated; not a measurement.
{"series": "Adsorption of WF6 on H-ended Ge", "what_changes": "the face", "about": "These values are gathered from the members' own records, and the series may have further members that aren't given here. A pair of members is compared in the methods that have both. The methods disagree on it if two put it in opposite orders, each by more than any stated margin, and it's otherwise too close to tell if one is within that margin. Signs are counted likewise. A percentage is null where the mean size is within the margin. Agreement between methods doesn't show that they're right.", "quantities": [{"quantity": "adsorption energy, in eV", "methods_and_checks": ["Plane-wave PAW DFT, with one adsorbate in a periodic slab's cell. A learned potential proposed the poses, r²SCAN+rVV10 relaxed the best, and the other functionals took its lowest structure, which they relaxed again on metals and left as it was elsewhere, so another form may be lower in them. Each value is for the lowest structure found in which the adsorbate stays whole, counted from the clean slab and the free adsorbate, and is negative for binding. A member that reacted in every start, or in effect in its lowest structure, is missing. Reactions weren't searched for and no barrier was calculated, so a member with no remark on a lower product may be only metastable too. Members can also differ in their cell, as each one's coverage shows, and unlike surfaces in their slab's thickness and in how fully they're ended."], "members": [{"member": "Ge(100)-(2×1), with one H on each dimer atom", "note": "0.8 per nm²; no bond to the surface; its class is unchecked against measurements; its own record has a doubt", "r²SCAN+rVV10": -0.35, "rev-vdW-DF2": -0.3, "RPBE-D3": -0.39, "HSE06-D3": -0.41}, {"member": "Ge(110), with one H on each top Ge atom", "note": "0.7 per nm²; no bond to the surface; its class is unchecked against measurements; its own record has a doubt", "r²SCAN+rVV10": -0.25, "rev-vdW-DF2": -0.21, "RPBE-D3": -0.28, "HSE06-D3": -0.27}, {"member": "Ge(111), with one H on each top Ge atom", "note": "0.8 per nm²; no bond to the surface; its class is unchecked against measurements; its own record has a doubt", "r²SCAN+rVV10": -0.25, "rev-vdW-DF2": -0.24, "RPBE-D3": -0.31, "HSE06-D3": -0.3}], "agreement": {"margin": 0.05, "all methods": {"on_each_member's_sign": {"agree": 3, "disagree": 0}, "on_each_pair's_order": {"agree": 2, "disagree": 0, "too_close_to_tell": 1}}, "rev-vdW-DF2 against r²SCAN+rVV10": {"on_each_member's_sign": {"agree": 3, "disagree": 0}, "on_each_pair's_order": {"agree": 2, "disagree": 0, "too_close_to_tell": 1}, "mean_difference": 0.0333, "mean_absolute_difference_as_percent_of_the_mean_size": 11.8, "mean_absolute_difference_in_changes_between_members_as_percent_of_their_mean_size": 40.0}, "RPBE-D3 against r²SCAN+rVV10": {"on_each_member's_sign": {"agree": 3, "disagree": 0}, "on_each_pair's_order": {"agree": 2, "disagree": 0, "too_close_to_tell": 1}, "mean_difference": -0.0433, "mean_absolute_difference_as_percent_of_the_mean_size": 15.3, "mean_absolute_difference_in_changes_between_members_as_percent_of_their_mean_size": 30.0}, "HSE06-D3 against r²SCAN+rVV10": {"on_each_member's_sign": {"agree": 3, "disagree": 0}, "on_each_pair's_order": {"agree": 2, "disagree": 0, "too_close_to_tell": 1}, "mean_difference": -0.0433, "mean_absolute_difference_as_percent_of_the_mean_size": 15.3, "mean_absolute_difference_in_changes_between_members_as_percent_of_their_mean_size": 40.0}}}]}